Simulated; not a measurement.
{"series": "Guests in RuO₂, on the O site", "what_changes": "the guest", "about": "These values are gathered from the members' own records, and the series may have further members that aren't given here. A pair of members is compared in the methods that have both. The methods disagree on it if two put it in opposite orders, each by more than any stated margin, and it's otherwise too close to tell if one is within that margin. Signs are counted likewise. A percentage is null where the mean size is within the margin. Agreement between methods doesn't show that they're right.", "quantities": [{"quantity": "the solution energy from the guest's element, with the replaced atom going to its own pure element, in eV", "methods_and_checks": ["The other methods are single points. These solution energies haven't been checked against measurements."], "members": [{"member": "Be"}, {"member": "Al"}, {"member": "Si"}, {"member": "Mn"}, {"member": "Fe"}, {"member": "Co"}, {"member": "Ni"}, {"member": "Cu"}, {"member": "Zn"}, {"member": "Ga"}, {"member": "Ge"}, {"member": "Rh"}, {"member": "Pd"}, {"member": "Ag"}, {"member": "Cd"}, {"member": "In"}, {"member": "Sn"}, {"member": "Sb"}, {"member": "Os"}, {"member": "Ir"}, {"member": "Pt"}, {"member": "Au"}, {"member": "Bi"}]}]}